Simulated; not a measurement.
{"subject": "Diffusion of Ni in place of Cu, with one Cu vacancy, along the (211) twin boundary of CuAl2 (θ phase)", "series": ["Vacancies, alone or with a guest, diffusing along the (211) twin boundary of CuAl2 (θ phase), in which the moving element changes", "Diffusion of Ni in place of Cu, with one Cu vacancy, along grain boundaries of CuAl2 (θ phase), in which the boundary changes"], "method": "Plane-wave PAW r²SCAN, at a cutoff of 480 eV, with no spin–orbit coupling, zero-point energy, tunnelling or entropy. The periodic cell has 144 sites and one defect, 8.4 Å from its images. Its size is fixed, as are the atoms at its second boundary, 14.1 Å away. The perfect crystal's cell has 96 sites, and meshes that are about as dense. A learned potential proposed the defect's forms and the hops between them, some of several atoms at once, within about 4.5 Å of the boundary. An optimiser of ours then relaxed on r²SCAN's forces the forms that might be lowest, and the forms and saddles of the lowest routes, aiming at 0.03 eV/Å, on 5 k-points and with a Gaussian smearing of 0.25 eV. It passed by those of the host's hops that the potential, corrected by the case's DFT results, put about 0.3 eV or more under their route's top. Hops in which atoms pass from site to site in a ring round the cell, or that take an antisite about half its width from the rest of the defect, were left out. Each relaxed hop was traced from end to end, in steps that move no atom by more than about 1 Å, so a short one may have no points but its ends and its top. No frequencies were calculated. Each energy is a single point on 27 k-points, with a search for lower electronic states, extrapolated from a smearing of 0.15 eV. There the program solves a few k-points and interpolates to the rest, and the search's trials take a coarser mesh. The other methods are such single points on r²SCAN's deciding structures, on 27 k-points, scaled to their own volume of CuAl2: PBEsol (360 eV, lengths × 1.0011) and RPBE (360 eV, lengths × 1.0199). Lengths, charges and moments are r²SCAN's. A route is a chain of hops that carries Ni on without end, at least partly along the named direction, and its migration barrier is its highest point over that defect's lowest form. A guest and its vacancy or extra atom travel together, within about half the cell's width, so routes on which they part are left out. Of the host's atoms only Cu was sent from site to site, so forms and routes with antisites weren't sought, though any that turned up count. They could raise or lower the barrier. Each migration barrier counts from the lowest state in its own cell, so where the boundary binds the mover it can have a higher one than the crystal and still carry more.", "known_errors": "In random cases without a gap, a second search, twice as hard and on another potential, changed the easiest direction's value by 0.03 eV on average (2% of the mean value), and by over 0.1 eV in 4 of 32, and the other direction's by 0.02 eV on average (1% of the mean value), and by over 0.1 eV in 3 of 32. In tests, mostly of metals' grain boundaries, a new search in a cell of about twice the area changed the easiest direction's value by 0.15 eV on average (8% of the mean value), and by over 0.1 eV in 7 of 12, and the other direction's by 0.13 eV on average (6% of the mean value), and by over 0.1 eV in 3 of 11. One ordered boundary or interface at 0 K isn't a real one, which is more disordered and has many routes. ", "lab_check": "Too few measurements could be compared to pass or fail our migration barriers in conducting compounds. The mean error of r²SCAN was 1.56 eV for 3 loosely measured activation energies of guests in films of TiN (205% of their size, with all of ours too high). Such measurements disagree widely, and a film may have open gaps between its grains.", "clean_boundary": {"method": "r²SCAN", "crystal": "θ phase", "disorientation_deg": 68.16, "energy_J_m2": 0.283, "excess_volume_A": -0.0, "work_of_separation_J_m2": 2.2, "roomiest_hole_radius_A": 2.11, "roomiest_hole_radius_in_the_bulk_A": 1.85, "repeat_in_coincidence_cells": 1, "found_by": "A search of 873 trials on interatomic potentials, ranked by the learned PET-MAD, varied the grains' slide, the boundary's number of atoms and its repeat, at the crystal's composition. r²SCAN relaxed the lowest candidates, and this is the lowest of those that ended soundly, or the simplest that ties with it."}, "doubts": ["At the boundary a lone Cu vacancy's lowest route passes through antisites in r²SCAN. Those weren't sought systematically beside the guest, so the guest's barrier may be too high, and its values don't compare with that vacancy's.", "Some of these results are doubtful; see the notes after them."], "in_the_perfect_crystal": [{"defect": "Ni in place of Cu, with one Cu vacancy", "searched": {"PET-MAD": {"starts": 111, "forms": 57, "paths": 219}, "r²SCAN": {"forms": 12, "paths": 5, "further_tops_looked_at": 1}}, "forms": [{"form": "A", "Ni": {"neighbours_A": {"Cu": [2.42, 2.42], "Al": [2.5, 2.5, 2.5, 2.5, 2.51, 2.51, 2.51, 2.51]}, "next_atom_beyond_those_A": 4.23, "Voronoi_volume_A3": 11.6, "from_the_nearest_Cu_site_A": 0.0, "Bader_charge_e": -2.88, "moment_muB": 0.0}, "emptiest_Cu_site_before_it_was_emptied": {"neighbours_A": {"Cu": [2.4, 2.4], "Al": [2.56, 2.56, 2.56, 2.56, 2.56, 2.56, 2.56, 2.56]}, "next_atom_beyond_those_A": 4.24, "Voronoi_volume_A3": 12.1}, "nearest_atom_to_that_site_now_A": 2.33, "Ni_to_that_A": 6.0, "over_the_lowest_form_eV": {"r²SCAN": 0.0}}, {"form": "B", "Ni": {"neighbours_A": {"Cu": [2.42, 2.42], "Al": [2.5, 2.5, 2.5, 2.5, 2.51, 2.51, 2.51, 2.51]}, "next_atom_beyond_those_A": 4.24, "Voronoi_volume_A3": 11.6, "from_the_nearest_Cu_site_A": 0.0, "Bader_charge_e": -2.87, "moment_muB": 0.0}, "emptiest_Cu_site_before_it_was_emptied": {"neighbours_A": {"Cu": [2.4, 2.4], "Al": [2.56, 2.56, 2.56, 2.56, 2.56, 2.56, 2.56, 2.56]}, "next_atom_beyond_those_A": 4.24, "Voronoi_volume_A3": 12.1}, "nearest_atom_to_that_site_now_A": 2.33, "Ni_to_that_A": 7.68, "over_the_lowest_form_eV": {"r²SCAN": 0.01}}, {"form": "C", "Ni": {"neighbours_A": {"Al": [2.44, 2.44, 2.44, 2.44, 2.5, 2.5, 2.5, 2.5], "Cu": [2.46]}, "next_atom_beyond_those_A": 4.19, "Voronoi_volume_A3": 12.1, "from_the_nearest_Cu_site_A": 0.03, "Bader_charge_e": -3.43, "moment_muB": 0.0}, "emptiest_Cu_site_before_it_was_emptied": {"neighbours_A": {"Cu": [2.4, 2.4], "Al": [2.56, 2.56, 2.56, 2.56, 2.56, 2.56, 2.56, 2.56]}, "next_atom_beyond_those_A": 4.24, "Voronoi_volume_A3": 12.1}, "nearest_atom_to_that_site_now_A": 2.32, "Ni_to_that_A": 2.37, "over_the_lowest_form_eV": {"r²SCAN": 0.02}}, {"form": "D", "Ni": {"neighbours_A": {"Cu": [2.42, 2.42], "Al": [2.5, 2.5, 2.5, 2.5, 2.51, 2.51, 2.51, 2.52]}, "next_atom_beyond_those_A": 4.22, "Voronoi_volume_A3": 11.6, "from_the_nearest_Cu_site_A": 0.02, "Bader_charge_e": -2.87, "moment_muB": 0.0}, "emptiest_Cu_site_before_it_was_emptied": {"neighbours_A": {"Cu": [2.4, 2.4], "Al": [2.56, 2.56, 2.56, 2.56, 2.56, 2.56, 2.56, 2.56]}, "next_atom_beyond_those_A": 4.24, "Voronoi_volume_A3": 12.1}, "nearest_atom_to_that_site_now_A": 2.32, "Ni_to_that_A": 4.22, "over_the_lowest_form_eV": {"r²SCAN": 0.02}}, {"form": "E", "Ni": {"neighbours_A": {"Cu": [2.4, 2.41], "Al": [2.45, 2.45, 2.46, 2.47, 2.48, 2.48, 2.51]}, "next_atom_beyond_those_A": 4.16, "Voronoi_volume_A3": 12.6, "from_the_nearest_Cu_site_A": 0.1, "Bader_charge_e": -2.68, "moment_muB": -0.0}, "antisites": ["Al on Cu, 2.6 Å from the empty site"], "element_of_the_empty_site": "Al", "emptiest_Cu_site_before_it_was_emptied": {"neighbours_A": {"Cu": [2.4, 2.4], "Al": [2.56, 2.56, 2.56, 2.56, 2.56, 2.56, 2.56, 2.56]}, "next_atom_beyond_those_A": 4.24, "Voronoi_volume_A3": 12.1}, "nearest_atom_to_that_site_now_A": 0.22, "Ni_to_that_A": 4.95, "host_atoms_well_off_their_sites": 1, "over_the_lowest_form_eV": {"r²SCAN": 0.94}}, {"form": "F", "Ni": {"neighbours_A": {"Al": [2.41, 2.41, 2.42, 2.44, 2.46, 2.47, 2.5], "Cu": [2.42, 2.48]}, "next_atom_beyond_those_A": 4.15, "Voronoi_volume_A3": 11.7, "from_the_nearest_Cu_site_A": 0.1, "Bader_charge_e": -3.11, "moment_muB": 0.0}, "antisites": ["Al on Cu, 4.2 Å from the empty site", "Cu on Al, 2.6 Å from the empty site"], "element_of_the_empty_site": "Cu", "emptiest_Cu_site_before_it_was_emptied": {"neighbours_A": {"Cu": [2.4, 2.4], "Al": [2.56, 2.56, 2.56, 2.56, 2.56, 2.56, 2.56, 2.56]}, "next_atom_beyond_those_A": 4.24, "Voronoi_volume_A3": 12.1}, "nearest_atom_to_that_site_now_A": 0.14, "Ni_to_that_A": 4.95, "host_atoms_well_off_their_sites": 2, "over_the_lowest_form_eV": {"r²SCAN": 1.24}}], "main_hops": [{"hop": 1, "between_forms": ["C", "C"], "atoms_that_move_A": [["Ni", 2.34]], "Ni_at_the_top": {"neighbours_A": {"Al": [2.38, 2.38, 2.39, 2.39]}, "next_atom_beyond_those_A": 3.08, "Voronoi_volume_A3": 15.0, "Bader_charge_e": -1.95, "moment_muB": -0.0}, "top_over_its_two_ends_eV": {"r²SCAN": [1.28, 1.28]}, "top_over_the_lowest_form_eV": {"r²SCAN": 1.31}}, {"hop": 2, "between_forms": ["F", "E"], "atoms_that_move_A": [["Cu", 2.25]], "Cu_at_the_top": {"neighbours_A": {"Ni": [2.41], "Al": [2.45, 2.45, 2.57, 2.59, 2.7], "Cu": [2.85]}, "next_atom_beyond_those_A": 3.23, "Voronoi_volume_A3": 16.2, "moment_muB": 0.0}, "top_over_its_two_ends_eV": {"r²SCAN": [0.28, 0.58]}, "top_over_the_lowest_form_eV": {"r²SCAN": 1.52}}], "lowest_route_in_any_direction": {"hops_in_a_repeat": 26, "repeat_A": 4.8, "highest_hop": 2, "migration_barrier_eV": {"r²SCAN": 1.52, "PBEsol": 1.51, "RPBE": 1.28}}}], "at_the_boundary": [{"defect": "Ni in place of Cu, with one Cu vacancy", "searched": {"PET-MAD": {"starts": 542, "forms": 341, "paths": 641}, "r²SCAN": {"forms": 42, "paths": 17, "further_tops_looked_at": 5}}, "forms": [{"form": "A", "Ni": {"height_A": 3.02, "neighbours_A": {"Al": [2.4, 2.4, 2.48, 2.51, 2.51, 2.52, 2.52, 2.52], "Cu": [2.45, 2.51]}, "next_atom_beyond_those_A": 4.12, "Voronoi_volume_A3": 11.4, "from_the_nearest_Cu_site_A": 0.05, "Bader_charge_e": -3.17, "moment_muB": 0.0}, "emptiest_Cu_site_before_it_was_emptied": {"height_A": 1.74, "neighbours_A": {"Cu": [2.42, 2.47, 2.56], "Al": [2.46, 2.49, 2.49, 2.51, 2.52, 2.52, 2.63]}, "next_atom_beyond_those_A": 3.93, "Voronoi_volume_A3": 11.9}, "nearest_atom_to_that_site_now_A": 2.18, "Ni_to_that_A": 6.29, "over_the_lowest_form_eV": {"r²SCAN": 0.0}}, {"form": "B", "Ni": {"height_A": 3.04, "neighbours_A": {"Al": [2.38, 2.39, 2.46, 2.49, 2.5, 2.51, 2.51, 2.53], "Cu": [2.45, 2.6]}, "next_atom_beyond_those_A": 4.12, "Voronoi_volume_A3": 11.4, "from_the_nearest_Cu_site_A": 0.06, "moment_muB": 0.0}, "emptiest_Cu_site_before_it_was_emptied": {"height_A": 0.71, "neighbours_A": {"Cu": [2.38, 2.42, 2.47], "Al": [2.54, 2.55, 2.56, 2.57, 2.64, 2.67, 2.78]}, "next_atom_beyond_those_A": 3.09, "Voronoi_volume_A3": 12.7}, "nearest_atom_to_that_site_now_A": 2.23, "Ni_to_that_A": 4.82, "over_the_lowest_form_eV": {"r²SCAN": 0.03}}, {"form": "C", "Ni": {"height_A": 3.04, "neighbours_A": {"Al": [2.36, 2.37, 2.45, 2.46, 2.48, 2.5, 2.5, 2.52], "Cu": [2.45]}, "next_atom_beyond_those_A": 4.11, "Voronoi_volume_A3": 11.8, "from_the_nearest_Cu_site_A": 0.04, "moment_muB": -0.0}, "emptiest_Cu_site_before_it_was_emptied": {"height_A": 1.82, "neighbours_A": {"Cu": [2.38, 2.46], "Al": [2.49, 2.52, 2.55, 2.57, 2.57, 2.61, 2.62, 2.71]}, "next_atom_beyond_those_A": 3.57, "Voronoi_volume_A3": 12.7}, "nearest_atom_to_that_site_now_A": 2.24, "Ni_to_that_A": 2.48, "over_the_lowest_form_eV": {"r²SCAN": 0.05}}, {"form": "D", "Ni": {"height_A": 0.86, "neighbours_A": {"Al": [2.4, 2.44, 2.45, 2.5, 2.53, 2.59, 2.6], "Cu": [2.54]}, "next_atom_beyond_those_A": 3.04, "Voronoi_volume_A3": 13.6, "from_the_nearest_Cu_site_A": 2.08, "moment_muB": 0.0}, "antisites": ["Al on Cu, 2.4 Å from the empty site"], "atoms_between_sites": ["Al", "Cu", "Ni"], "element_of_the_empty_site": "Cu", "emptiest_Cu_site_before_it_was_emptied": {"height_A": 1.82, "neighbours_A": {"Cu": [2.38, 2.46], "Al": [2.49, 2.52, 2.55, 2.57, 2.57, 2.61, 2.62, 2.71]}, "next_atom_beyond_those_A": 3.57, "Voronoi_volume_A3": 12.7}, "nearest_atom_to_that_site_now_A": 0.64, "Ni_to_that_A": 2.92, "host_atoms_well_off_their_sites": 3, "over_the_lowest_form_eV": {"r²SCAN": 0.68}}, {"form": "E", "Ni": {"height_A": 0.74, "neighbours_A": {"Al": [2.31, 2.49, 2.52, 2.52, 2.53, 2.65, 2.79, 2.91, 2.95, 3.03], "Cu": [2.45, 2.48]}, "next_atom_beyond_those_A": 4.07, "Voronoi_volume_A3": 12.3, "from_the_nearest_Cu_site_A": 0.15, "moment_muB": 0.0}, "antisites": ["Al on Cu, 4.2 Å from the empty site"], "atoms_between_sites": ["Cu"], "element_of_the_empty_site": "Cu", "emptiest_Cu_site_before_it_was_emptied": {"height_A": 1.82, "neighbours_A": {"Cu": [2.38, 2.46], "Al": [2.49, 2.52, 2.55, 2.57, 2.57, 2.61, 2.62, 2.71]}, "next_atom_beyond_those_A": 3.57, "Voronoi_volume_A3": 12.7}, "nearest_atom_to_that_site_now_A": 0.34, "Ni_to_that_A": 2.28, "host_atoms_well_off_their_sites": 2, "over_the_lowest_form_eV": {"r²SCAN": 0.79}}, {"form": "F", "Ni": {"height_A": 0.68, "neighbours_A": {"Cu": [2.4, 2.43, 2.45], "Al": [2.45, 2.48, 2.52, 2.54, 2.56, 2.79, 2.95, 2.97]}, "next_atom_beyond_those_A": 3.94, "Voronoi_volume_A3": 12.8, "from_the_nearest_Cu_site_A": 0.25, "moment_muB": 0.0}, "antisites": ["Al on Cu, 2.5 Å from the empty site"], "element_of_the_empty_site": "Al", "emptiest_Cu_site_before_it_was_emptied": {"height_A": 1.82, "neighbours_A": {"Cu": [2.38, 2.46], "Al": [2.49, 2.52, 2.55, 2.57, 2.57, 2.61, 2.62, 2.71]}, "next_atom_beyond_those_A": 3.57, "Voronoi_volume_A3": 12.7}, "nearest_atom_to_that_site_now_A": 0.61, "Ni_to_that_A": 4.48, "host_atoms_well_off_their_sites": 1, "over_the_lowest_form_eV": {"r²SCAN": 0.85}}, {"form": "G", "Ni": {"height_A": 0.67, "neighbours_A": {"Al": [2.43, 2.46, 2.48, 2.54, 2.59, 2.79, 2.88, 2.96], "Cu": [2.43, 2.46, 2.5]}, "next_atom_beyond_those_A": 3.86, "Voronoi_volume_A3": 12.9, "from_the_nearest_Cu_site_A": 0.3, "moment_muB": 0.0}, "antisites": ["Al on Cu, 4.9 Å from the empty site", "Cu on Al, 2.5 Å from the empty site"], "element_of_the_empty_site": "Cu", "emptiest_Cu_site_before_it_was_emptied": {"height_A": 1.82, "neighbours_A": {"Cu": [2.38, 2.46], "Al": [2.49, 2.52, 2.55, 2.57, 2.57, 2.61, 2.62, 2.71]}, "next_atom_beyond_those_A": 3.57, "Voronoi_volume_A3": 12.7}, "nearest_atom_to_that_site_now_A": 0.29, "Ni_to_that_A": 4.52, "host_atoms_well_off_their_sites": 2, "over_the_lowest_form_eV": {"r²SCAN": 1.14}}], "main_hops": [{"hop": 1, "between_forms": ["D", "E"], "atoms_that_move_A": [["Ni", 1.97], ["Al", 1.85], ["Cu", 1.36]], "Ni_at_the_top": {"height_A": 0.7, "neighbours_A": {"Al": [2.34, 2.39, 2.45, 2.5, 2.57, 2.58], "Cu": [2.51, 2.6]}, "next_atom_beyond_those_A": 3.12, "Voronoi_volume_A3": 13.5, "moment_muB": 0.0}, "top_over_its_two_ends_eV": {"r²SCAN": [0.71, 0.6]}, "top_over_the_lowest_form_eV": {"r²SCAN": 1.39}}, {"hop": 2, "between_forms": ["one that isn't listed", "one that isn't listed"], "atoms_that_move_A": [["Al", 2.58], ["Cu", 2.16]], "Al_at_the_top": {"height_A": 1.88, "neighbours_A": {"Ni": [2.35], "Cu": [2.53, 2.71], "Al": [2.58, 2.59, 2.66, 2.68]}, "next_atom_beyond_those_A": 3.08, "Voronoi_volume_A3": 16.0, "moment_muB": 0.0}, "top_over_the_lowest_form_eV": {"r²SCAN": 1.65}}, {"hop": 3, "between_forms": ["G", "F"], "atoms_that_move_A": [["Cu", 2.36]], "Cu_at_the_top": {"height_A": 1.85, "neighbours_A": {"Al": [2.38, 2.48, 2.49, 2.51], "Ni": [2.45]}, "next_atom_beyond_those_A": 2.94, "Voronoi_volume_A3": 16.5, "moment_muB": -0.0}, "top_over_its_two_ends_eV": {"r²SCAN": [0.51, 0.8]}, "top_over_the_lowest_form_eV": {"r²SCAN": 1.65}}], "lowest_route_along_[01-1]": {"hops_in_a_repeat": 13, "repeat_A": {"[01-1]": 0.84, "normal to [01-1]": 4.8}, "highest_hop": 3, "migration_barrier_eV": {"r²SCAN": 1.65, "PBEsol": 1.7, "RPBE": 1.42}}, "lowest_route_along_the_normal_to_[01-1]": {"hops_in_a_repeat": 13, "repeat_A": {"[01-1]": 0.84, "normal to [01-1]": 4.8}, "highest_hop": 3, "migration_barrier_eV": {"r²SCAN": 1.65, "PBEsol": 1.7, "RPBE": 1.42}}}], "result": {"in the perfect crystal": {"migration_barrier_eV": {"r²SCAN": 1.52, "PBEsol": 1.51, "RPBE": 1.28}}, "along [01-1]": {"migration_barrier_eV": {"r²SCAN": 1.65, "PBEsol": 1.7, "RPBE": 1.42}}, "along the normal to [01-1]": {"migration_barrier_eV": {"r²SCAN": 1.65, "PBEsol": 1.7, "RPBE": 1.42}}, "segregation_energy_eV_negative_if_bound": {"r²SCAN": -0.5, "PBEsol": -0.48, "RPBE": -0.45}, "easiest_top_over_the_lowest_state_in_the_perfect_crystal_eV": {"r²SCAN": 1.15, "PBEsol": 1.23, "RPBE": 0.97}, "easiest_direction_less_the_perfect_crystal_eV": {"r²SCAN": 0.13, "PBEsol": 0.19, "RPBE": 0.15}, "agreement": "The methods agree on the sign. In r²SCAN, PBEsol and RPBE the migration barrier is higher along the boundary. They span 0.06 eV, or 32% of the largest.", "with_the_segregation_energy_counted": {"about": "That difference plus the segregation energy is the change in the activation energy of the flux that this defect carries, while it's dilute and in equilibrium with the perfect crystal. A strongly bound one soon fills its sites, and then gains less. Another defect may carry more.", "easiest_direction_less_the_perfect_crystal_eV": {"r²SCAN": -0.37, "PBEsol": -0.29, "RPBE": -0.3}, "agreement": "The methods agree on the sign. In r²SCAN, PBEsol and RPBE that flux has a lower activation energy along the boundary. They span 0.08 eV, or 22% of the largest."}, "log10_rates": {"about": "The common logarithm of (kT/h) exp(−E/kT), per second, with that migration barrier as E. The prefactor is assumed, and entropies and correlation are left out, so it may be off by a few powers of ten. It's for a defect that is already there.", "at_100_C": {"easiest direction": {"r²SCAN": -9.4, "PBEsol": -10.1, "RPBE": -6.3, "spread": 3.8}, "perfect crystal": {"r²SCAN": -7.6, "PBEsol": -7.5, "RPBE": -4.4, "spread": 3.2}}, "at_400_C": {"easiest direction": {"r²SCAN": 0.8, "PBEsol": 0.4, "RPBE": 2.5, "spread": 2.1}, "perfect crystal": {"r²SCAN": 1.8, "PBEsol": 1.8, "RPBE": 3.6, "spread": 1.8}}}}, "structures": {"of": "Ni in place of Cu, with one Cu vacancy, at the boundary, relaxed in r²SCAN", "cell_A": [[6.8402, -4.8015, 0.0], [1.689, 9.603, 0.0], [0.0, 0.0, 28.1067]], "boundary_at_z_A": 14.05, "symbols": "Al Al Al Al Al Al Al Al Al Al Al Al Al Al Al Al Cu Cu Cu Cu Cu Cu Cu Cu Al Al Al Al Al Al Al Al Al Al Al Al Al Al Al Al Al Al Al Al Al Al Al Al Al Al Al Al Al Al Al Al Al Al Al Al Al Al Al Al Al Al Al Al Al Al Al Al Al Al Al Al Al Al Al Al Al Al Al Al Al Al Al Al Al Al Al Al Al Al Al Al Al Al Al Al Al Al Al Al Cu Cu Cu Cu Cu Cu Cu Cu Cu Cu Cu Cu Cu Cu Cu Cu Cu Cu Cu Cu Cu Cu Cu Cu Cu Cu Cu Cu Cu Cu Cu Cu Cu Cu Cu Cu Cu Cu Ni", "lowest_form_A": [[5.3, 4.05, 1.02], [6.82, 1.18, 1.32], [2.38, 4.43, 1.5], [3.8, 1.88, 1.7], [5.43, 0.67, 26.75], [0.71, 0.08, 27.03], [3.82, 3.08, 27.09], [7.02, 2.82, 27.39], [6.14, 8.85, 1.02], [7.67, 5.98, 1.32], [3.22, 9.23, 1.5], [4.64, 6.68, 1.7], [6.27, 5.47, 26.75], [1.55, 4.88, 27.03], [4.67, 7.88, 27.09], [7.87, 7.62, 27.39], [1.46, 2.08, 0.71], [7.63, 3.55, 1.82], [1.59, 2.34, 26.37], [3.09, 0.71, 27.65], [2.31, 6.88, 0.71], [8.48, 8.35, 1.82], [2.43, 7.14, 26.37], [3.93, 5.51, 27.65], [1.46, 2.05, 3.27], [3.84, 4.22, 3.69], [6.16, 2.61, 3.72], [8.48, 4.7, 4.02], [5.29, 0.2, 5.63], [7.63, 2.35, 5.95], [2.32, 0.73, 6.08], [4.65, 2.89, 6.37], [2.29, 3.12, 7.99], [3.79, 0.5, 8.34], [6.98, 3.65, 8.38], [0.8, 0.99, 8.73], [6.18, 1.35, 10.33], [0.8, 3.39, 10.57], [3.22, 1.79, 10.84], [5.48, 3.93, 11.1], [3.09, 4.12, 12.7], [7.7, 4.66, 12.88], [4.99, 1.81, 13.04], [1.47, 1.98, 13.34], [3.24, 0.81, 15.03], [1.73, 3.64, 15.39], [6.11, 0.44, 15.51], [4.68, 3.01, 15.75], [7.05, 2.78, 17.27], [4.67, 0.59, 17.72], [2.37, 2.26, 17.74], [0.04, 0.1, 18.04], [3.22, 4.61, 19.59], [0.88, 2.45, 19.97], [6.22, 4.08, 20.08], [3.89, 1.92, 20.39], [6.24, 1.68, 22.0], [4.74, 4.32, 22.34], [1.56, 1.14, 22.38], [7.73, 3.81, 22.74], [2.4, 3.5, 24.31], [7.74, 1.41, 24.6], [5.36, 3.02, 24.8], [3.07, 0.81, 25.08], [2.3, 6.85, 3.27], [4.68, 9.02, 3.69], [7.0, 7.41, 3.72], [9.32, 9.5, 4.02], [6.14, 5.01, 5.63], [8.48, 7.15, 5.95], [3.15, 5.53, 6.08], [5.49, 7.69, 6.38], [3.12, 7.92, 7.99], [4.63, 5.28, 8.32], [7.8, 8.47, 8.37], [1.64, 5.79, 8.73], [6.95, 6.08, 10.3], [1.64, 8.14, 10.6], [4.0, 6.58, 10.79], [6.34, 8.8, 11.02], [3.95, 8.95, 12.71], [8.77, 9.48, 13.04], [5.53, 6.6, 13.07], [2.26, 6.84, 13.28], [4.02, 5.63, 15.1], [2.52, 8.45, 15.33], [6.98, 5.22, 15.49], [5.58, 7.79, 15.74], [7.91, 7.58, 17.31], [5.48, 5.38, 17.68], [3.19, 6.97, 17.7], [0.92, 4.92, 18.01], [4.06, 9.41, 19.64], [1.74, 7.26, 19.96], [7.06, 8.88, 20.09], [4.71, 6.72, 20.39], [7.08, 6.48, 21.99], [5.58, 9.12, 22.34], [2.4, 5.93, 22.38], [8.58, 8.61, 22.74], [3.25, 8.31, 24.31], [8.59, 6.22, 24.6], [6.21, 7.82, 24.8], [3.91, 5.61, 25.08], [5.32, 0.29, 3.06], [3.8, 1.75, 4.25], [2.29, 3.2, 5.42], [8.49, 4.68, 6.58], [6.13, 1.34, 7.75], [4.64, 2.82, 8.94], [3.14, 4.26, 10.13], [0.77, 0.89, 11.27], [5.39, 4.19, 13.61], [7.02, 2.76, 14.65], [0.88, 1.26, 15.86], [4.72, 3.06, 18.28], [6.24, 1.61, 19.43], [0.04, 0.13, 20.6], [2.4, 3.47, 21.76], [3.9, 1.98, 22.94], [5.4, 0.54, 24.16], [7.75, 3.9, 25.31], [6.17, 5.09, 3.06], [4.65, 6.55, 4.25], [3.13, 8.0, 5.42], [9.33, 9.48, 6.58], [6.98, 6.14, 7.77], [5.46, 7.62, 8.92], [3.99, 9.07, 10.13], [1.6, 5.72, 11.28], [7.78, 7.26, 12.32], [6.32, 8.97, 13.57], [7.91, 7.57, 14.77], [1.68, 6.09, 15.8], [4.04, 9.34, 17.09], [5.55, 7.87, 18.28], [7.06, 6.4, 19.43], [0.88, 4.93, 20.6], [3.23, 8.26, 21.78], [4.74, 6.78, 22.95], [6.24, 5.35, 24.16], [8.59, 8.7, 25.3], [3.18, 4.54, 17.07]], "top_of_the_easiest_route_A": [[5.3, 4.05, 1.02], [6.82, 1.18, 1.32], [2.38, 4.43, 1.5], [3.8, 1.88, 1.7], [5.43, 0.67, 26.75], [0.71, 0.08, 27.03], [3.82, 3.08, 27.09], [7.02, 2.82, 27.39], [6.14, 8.85, 1.02], [7.67, 5.98, 1.32], [3.22, 9.23, 1.5], [4.64, 6.68, 1.7], [6.27, 5.47, 26.75], [1.55, 4.88, 27.03], [4.67, 7.88, 27.09], [7.87, 7.62, 27.39], [1.46, 2.08, 0.71], [7.63, 3.55, 1.82], [1.59, 2.34, 26.37], [3.09, 0.71, 27.65], [2.31, 6.88, 0.71], [8.48, 8.35, 1.82], [2.43, 7.14, 26.37], [3.93, 5.51, 27.65], [1.46, 2.06, 3.27], [3.85, 4.24, 3.68], [6.15, 2.62, 3.71], [8.48, 4.72, 4.0], [5.3, 0.24, 5.62], [7.64, 2.39, 5.94], [2.31, 0.77, 6.06], [4.65, 2.92, 6.35], [2.29, 3.18, 7.97], [3.8, 0.54, 8.3], [6.97, 3.72, 8.36], [0.81, 1.05, 8.69], [6.14, 1.35, 10.28], [0.82, 3.48, 10.59], [3.2, 1.84, 10.78], [5.48, 4.06, 11.0], [3.13, 4.28, 12.68], [7.94, 4.76, 13.1], [4.77, 1.75, 13.07], [1.64, 2.06, 13.27], [3.32, 0.68, 15.08], [1.64, 3.68, 15.41], [6.14, 0.35, 15.55], [4.66, 2.92, 15.72], [6.94, 2.6, 17.2], [4.65, 0.54, 17.73], [2.37, 2.14, 17.7], [-0.01, -0.11, 18.08], [3.24, 4.55, 19.66], [0.92, 2.4, 19.96], [6.22, 4.01, 20.1], [3.88, 1.86, 20.4], [6.24, 1.64, 22.0], [4.76, 4.28, 22.35], [1.58, 1.1, 22.41], [7.74, 3.77, 22.76], [2.42, 3.49, 24.32], [7.74, 1.4, 24.61], [5.37, 2.99, 24.82], [3.07, 0.8, 25.09], [2.3, 6.86, 3.27], [4.69, 9.04, 3.68], [7.0, 7.42, 3.71], [9.32, 9.52, 4.01], [6.14, 5.04, 5.62], [8.48, 7.2, 5.93], [3.15, 5.57, 6.07], [5.49, 7.73, 6.34], [3.14, 7.98, 7.96], [4.64, 5.34, 8.3], [7.82, 8.52, 8.37], [1.65, 5.85, 8.7], [6.99, 6.16, 10.27], [1.67, 8.28, 10.56], [4.02, 6.66, 10.75], [6.33, 8.83, 11.03], [3.98, 8.99, 12.65], [8.76, 9.63, 13.08], [5.58, 6.54, 13.0], [2.31, 6.98, 13.43], [4.0, 5.56, 15.02], [0.79, 0.84, 15.62], [6.78, 4.92, 15.51], [5.58, 7.66, 15.76], [7.96, 7.46, 17.32], [5.54, 5.32, 17.77], [3.31, 6.92, 18.02], [0.91, 4.85, 18.05], [4.07, 9.34, 19.63], [1.69, 7.21, 20.09], [7.08, 8.82, 20.1], [4.77, 6.67, 20.43], [7.11, 6.44, 22.02], [5.61, 9.09, 22.34], [2.41, 5.89, 22.43], [8.58, 8.58, 22.76], [3.26, 8.29, 24.33], [8.59, 6.2, 24.61], [6.22, 7.8, 24.81], [3.91, 5.59, 25.09], [5.32, 0.3, 3.06], [3.8, 1.77, 4.24], [2.29, 3.23, 5.41], [8.49, 4.72, 6.56], [6.14, 1.39, 7.74], [4.63, 2.87, 8.9], [3.14, 4.32, 10.11], [0.8, 0.99, 11.23], [6.96, 2.56, 12.28], [5.45, 4.12, 13.55], [3.17, 4.55, 17.08], [4.68, 3.01, 18.29], [6.24, 1.56, 19.43], [0.07, 0.08, 20.63], [2.4, 3.42, 21.78], [3.91, 1.96, 22.95], [5.4, 0.52, 24.17], [7.75, 3.88, 25.31], [6.17, 5.1, 3.06], [4.65, 6.57, 4.24], [3.14, 8.03, 5.4], [9.33, 9.52, 6.57], [6.99, 6.2, 7.73], [5.48, 7.67, 8.89], [4.0, 9.13, 10.1], [1.66, 5.81, 11.27], [7.84, 7.33, 12.34], [6.32, 8.87, 13.59], [7.94, 7.43, 14.79], [2.23, 7.07, 15.91], [3.98, 9.19, 17.05], [5.62, 7.82, 18.29], [7.11, 6.34, 19.46], [0.89, 4.87, 20.61], [3.26, 8.23, 21.81], [4.76, 6.76, 22.96], [6.25, 5.32, 24.17], [8.6, 8.69, 25.31], [6.93, 2.53, 14.72]]}, "notes_on_the_results": {"doubts": ["For Ni in place of Cu, with one Cu vacancy, at the boundary: its route along [01-1] passes a form with an atom on another element's site, and such routes weren't sought systematically.", "For Ni in place of Cu, with one Cu vacancy, at the boundary: its route along the normal to [01-1] passes a form with an atom on another element's site, and such routes weren't sought systematically.", "For Ni in place of Cu, with one Cu vacancy, in the perfect crystal: its route in any direction passes a form with an atom on another element's site, and such routes weren't sought systematically."]}, "run_times": ["search for forms and paths on the learned potential PET-MAD, 2 runs (143 atoms): 51 to 7,409 s each on 16 vCPUs (AMD EPYC, AMD EPYC 9755).", "r²SCAN relaxations of forms, paths and saddles in the DFT code, 20 runs (143 atoms): 14 to 152 s each on one H100.", "force constants on the learned potential PET-MAD, from which DFT's optimiser starts, 18 runs (143 atoms): 36 to 236 s each on 8 vCPUs (AMD EPYC, AMD EPYC 9755, Intel Xeon).", "search for forms and paths on the learned potential PET-MAD, 13 runs (95 to 143 atoms): 3 to 2,276 s each on 8 vCPUs (AMD EPYC, AMD EPYC 9755, Intel Xeon).", "r²SCAN single point, with a search for lower electronic states, in the DFT code, 18 runs (95 to 143 atoms): 18 to 44 s each on one H100.", "PBEsol stresses of the perfect crystal, for its lattice, in the DFT code (6 atoms): 51 s on 16 vCPUs (AMD EPYC).", "PBEsol single point, with a search for lower electronic states, in the DFT code, 7 runs (95 to 143 atoms): 15 to 29 s each on one H100.", "RPBE stresses of the perfect crystal, for its lattice, in the DFT code (6 atoms): 49 s on 16 vCPUs (AMD EPYC).", "RPBE single point, with a search for lower electronic states, in the DFT code, 7 runs (95 to 143 atoms): 15 to 34 s each on one H100.", "r²SCAN single point, with a search for lower electronic states, in the DFT code (144 atoms): 502 s on 16 vCPUs (Intel Xeon).", "PBEsol single point, with a search for lower electronic states, in the DFT code (144 atoms): 15 s on one H200.", "RPBE single point, with a search for lower electronic states, in the DFT code (144 atoms): 20 s on one H200.", "r²SCAN relaxations of forms, paths and saddles in the DFT code, 16 runs (95 atoms): 243 to 928 s each on 8 vCPUs (AMD EPYC 9755).", "r²SCAN single point, with a search for lower electronic states, in the DFT code (96 atoms): 284 s on 8 vCPUs (AMD EPYC).", "PBEsol single point, with a search for lower electronic states, in the DFT code (96 atoms): 120 s on 8 vCPUs (AMD EPYC).", "RPBE single point, with a search for lower electronic states, in the DFT code (96 atoms): 129 s on 8 vCPUs (AMD EPYC)."]}